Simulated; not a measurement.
{"property": "segregation of a dopant, solute or vacancy to a planar fault", "host": "AlSb", "host_structure": "zinc-blende", "fault": "intrinsic stacking fault on (1 1 1)", "guest": "As on a site of Sb, neutral", "series": ["Guests on sites of Sb at the intrinsic stacking fault on (1 1 1) in zinc-blende AlSb"], "definition": "A segregation energy is that of the cell with the guest at a site, less that with it at the reference, 13.8 Å from the fault's middle. A negative one means that the fault binds the guest. The record is for this charge alone, which needn't be the stable one.", "method": "r²SCAN in VASP 6.6.1, with plane waves and PAW, in a fixed periodic cell of 192 sites, in which the faults lie 29 Å apart and the guest 15.1 Å from its images. The learned potential PET-MAD, which knows no charge, relaxed 20 starts, with the guest or its neighbours pushed off each site. r²SCAN relaxed every atom, from each ideal site, shaken and without symmetry. It took the PAW files Sb_GW, Al and As, and our own optimiser moved the atoms. Any Bader charges are critic2's, on VASP's grid, and any moments are within the PAW spheres. The plane waves had a cutoff of 350 eV, with Gaussian smearing of 0.01 eV, and energies are taken to zero width. The k-mesh was 2×2×1, shifted off Γ. Each final structure was run with and without spin, unless it had closed shells and a gap of over 0.4 eV, and the lower state kept. HSE06 and PBEsol repeated the main sites as single points on r²SCAN's structures, at 350 and 350 eV. The structures were scaled by 0.998 for PBEsol, which brings the pure host to that functional's own volume. HSE06 began from r²SCAN's spin, at the one k-point (¼, ¼, ¼) and with a coarser grid for the orbitals, and its energies add r²SCAN's change from those to its own mesh and grid. There is no spin–orbit coupling, and no vibration or temperature. Neighbours are listed out to 3.26 Å, or to 1.22 times the nearest one's distance if that is more. The clean fault's and the perfect crystal's values are from smaller cells, with their own meshes and cutoffs.", "known_errors": "No segregation energy has been checked against a measurement. Wider or longer cells moved ten guests' energies by 0.003 eV (3%) on average, and at most by 0.019. A search with about three times the starts, and harder shakes, changed one of 32 cases drawn at random by over 0.01 eV: an interstitial H, by 0.08. None of those guests had a lone pair. Any checks and tests that are quoted were made in another program, our DFT code, on like cells. On 33 cases in semiconductors, the two programs' segregation energies differed on average by 0.005 eV (2%) in r²SCAN and 0.004 (2%) in HSE06, and at most by 0.04 of 1.5 eV.", "segregation_energy_on_the_site_nearest_the_fault's_middle_eV": {"r2SCAN": 0.021, "HSE06": 0.015, "PBEsol": 0.015}, "agreement": "The methods agree on the sign. They span 0.006, or 35% of their mean size.", "lowest_site_near_the_fault": {"height_ang": -4.03, "segregation_energy_eV": {"r2SCAN": 0.007, "HSE06": 0.005, "PBEsol": 0.006}}, "sites": [{"height_ang": -0.45, "segregation_energy_eV": {"r2SCAN": 0.021, "HSE06": 0.015, "PBEsol": 0.015}, "r2SCAN": {"without_the_guest": {"stacking": "hexagonal", "neighbours_ang": "3 Al at 2.679, 1 Al at 2.688"}, "neighbours_ang": "3 Al at 2.522, 1 Al at 2.528", "move_off_the_site_ang": 0.0, "bader_charge_e": -2.0, "gap_on_a_mesh_that_misses_the_band_edges_eV": 1.63}}, {"height_ang": 3.14, "segregation_energy_eV": {"r2SCAN": 0.016, "HSE06": 0.011, "PBEsol": 0.01}, "r2SCAN": {"without_the_guest": {"stacking": "hexagonal", "neighbours_ang": "3 Al at 2.677, 1 Al at 2.688"}, "neighbours_ang": "3 Al at 2.520, 1 Al at 2.528", "move_off_the_site_ang": 0.0, "bader_charge_e": -2.0, "gap_on_a_mesh_that_misses_the_band_edges_eV": 1.64}}, {"height_ang": -4.03, "segregation_energy_eV": {"r2SCAN": 0.007, "HSE06": 0.005, "PBEsol": 0.006}, "r2SCAN": {"without_the_guest": {"stacking": "cubic", "neighbours_ang": "4 Al at 2.678"}, "neighbours_ang": "1 Al at 2.516, 3 Al at 2.521", "move_off_the_site_ang": 0.0, "bader_charge_e": -2.0, "gap_on_a_mesh_that_misses_the_band_edges_eV": 1.63}}, {"height_ang": -11.17, "segregation_energy_eV": {"r2SCAN": 0.0}, "r2SCAN": {"without_the_guest": {"stacking": "cubic", "neighbours_ang": "4 Al at 2.676"}, "neighbours_ang": "4 Al at 2.519", "move_off_the_site_ang": 0.0, "bader_charge_e": -2.0, "gap_on_a_mesh_that_misses_the_band_edges_eV": 1.63}}, {"height_ang": 13.84, "role": "the reference", "stands_at_eV": 0.0, "r2SCAN": {"without_the_guest": {"stacking": "cubic", "neighbours_ang": "4 Al at 2.676"}, "neighbours_ang": "2 Al at 2.519, 2 Al at 2.522", "move_off_the_site_ang": 0.0, "bader_charge_e": -2.0, "gap_on_a_mesh_that_misses_the_band_edges_eV": 1.63}}], "change_in_the_fault's_energy_for_each_percent_of_those_sites_mJ_per_m2": {"about": "It's an estimate for dilute guests spread at random, with no segregation. One part sums the energies on the 3 atomic planes of Sb nearest the fault, and is uncertain by about 0.1, from the reference alone. The other is from the fault's own stress, as each per cent changes the lattice by −0.082%, taken as alike along all axes.", "r2SCAN": 0.0, "its_parts": {"from_the_sites": 0.4, "from_the_lattice": -0.4}}, "relaxation_volume_at_the_reference_from_the_cell's_pressure_r2SCAN_ang3": -14.6, "clean_fault_r2SCAN": {"energy_mJ_per_m2": 29.4, "expansion_along_the_normal_ang": 0.032, "volume_for_each_site_ang3": 29.55}, "perfect_crystal_r2SCAN": {"space_group": "F-43m (216)", "unstrained_cell_to_which_the_indices_refer": {"a_ang": 6.181, "b_ang": 6.181, "c_ang": 6.181, "alpha": 90.0, "beta": 90.0, "gamma": 90.0}, "bulk_modulus_at_fixed_shape_and_sites_GPa": 56, "unstrained_gap_on_its_own_denser_mesh_eV": 1.49}, "structures_r2SCAN": {"about": "The atoms are those nearest the guest, in Å from it, with z along the fault's normal.", "cell_ang": [[13.112, -7.57, 0.0], [0.0, 15.14, 0.0], [0.0, 0.0, 28.58]], "at_a_height_of_-0.45_ang": ["As 0.000 0.000 0.000", "Al 2.057 1.190 0.844", "Al -2.059 1.188 0.843", "Al -0.002 -2.378 0.844", "Al -0.001 0.001 -2.528", "Sb 4.324 -0.001 -0.002", "Sb 2.162 -3.745 -0.003", "Sb 2.159 3.748 -0.002", "Sb -2.167 -3.745 -0.003", "Sb -2.163 3.747 -0.003", "Sb -4.327 -0.001 -0.003", "Sb -0.002 -2.497 3.543", "Sb -2.164 1.249 3.542", "Sb 2.159 1.248 -3.546", "Sb 2.162 1.250 3.543", "Sb -0.002 -2.494 -3.546", "Sb -2.162 1.248 -3.547", "Al -0.001 0.001 4.493"], "at_the_reference": ["As 0.000 0.000 0.000", "Al 0.000 0.000 -2.517", "Al 2.058 -1.189 0.839", "Al -2.059 -1.189 0.840", "Al -0.001 2.378 0.840", "Sb 2.160 1.247 -3.527", "Sb 0.000 -2.495 -3.527", "Sb -2.160 1.247 -3.527", "Sb 2.163 -1.249 3.526", "Sb -2.163 -1.249 3.527", "Sb 0.000 2.498 3.527", "Sb 2.162 3.747 0.003", "Sb 4.326 -0.002 0.003", "Sb -2.164 -3.746 0.003", "Sb 2.164 -3.747 0.003", "Sb -4.327 -0.001 0.003", "Sb -2.163 3.748 0.003"]}, "run_times": ["r²SCAN relaxation of the perfect crystal, in VASP (2 atoms): 139 s on 16 vCPUs (AMD EPYC).", "r²SCAN relaxation of a fault, with single points of it and of the perfect crystal, in VASP (16 atoms): 606 s on 32 vCPUs (AMD EPYC).", "a search of a guest's sites and forms on the learned potential PET-MAD (192 atoms): 70 s on 16 vCPUs (AMD EPYC).", "r²SCAN runs of the wide cell without a guest, in VASP, 2 runs (192 atoms): 990 to 4,555 s each on 32 vCPUs (AMD EPYC, Intel Xeon).", "r²SCAN relaxation and single point of a guest at one site, in VASP, 5 runs (192 atoms): 2,243 to 3,202 s each on 32 vCPUs (AMD EPYC, Intel Xeon).", "HSE06 single points on r²SCAN's structures, in VASP, 4 runs (192 atoms): 1,335 to 2,501 s each on 32 vCPUs (AMD EPYC, Intel Xeon).", "PBEsol search for the perfect crystal's volume, in VASP (2 atoms): 26 s on 16 vCPUs (AMD EPYC).", "PBEsol single points on r²SCAN's structures, in VASP, 4 runs (192 atoms): 227 to 535 s each on 32 vCPUs (AMD EPYC)."]}